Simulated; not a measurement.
{"material": "F-43m GaN(110) on Pnma Sb₂S₃(100)", "family": "junctions of semiconductors and insulators", "design": {"substrate": "Sb2S3", "film": "GaN F-43m", "fit": 1}, "method": "One abrupt interface between two stoichiometric slabs in vacuum, at 0 K, with the film strained to the substrate. Indices are on the axes of each space group's standard setting. Each crystal was relaxed beforehand in r²SCAN+rVV10 in VASP. The learned potential PET-MAD ranked its faces and endings, and with D3 chose the arrangement, and but for magnetic metals and some other magnets set the film's thinning and inner displacements and each slab's far face, which DFT holds as they are. r²SCAN+rVV10 in our DFT code (PAW, 480 eV, dipole correction) relaxed up to 6 Å on each side of the interface, and the same atoms of each slab alone, for up to three pairs of endings. The values are those of the pair with the highest work of separation less the cost of its two cuts, which is the potential's less what the bare slabs gain in DFT. Band edges are those of the unstrained bulk crystals in HSE06, plus any spin–orbit shift from r²SCAN in VASP, lined up by the atoms' potentials in each slab's middle, and followed to the interface along any field there.", "check_against_measurements": {"summary": "The valence offsets were compared with published measurements on 103 pairs, whatever face was measured, and the conduction offsets on 40, many of them derived from measured gaps. They were 0.91 and 0.93 eV off (root mean square). Half of the valence offsets were within 0.38 eV, but 19 missed by over 1 eV, and the worst by 3.9 eV. Sorted afterwards, those with a face that is said to be made neutral by a partly filled plane, or with a warning of a field, did no better than predicting no change, and those with a gap of over 6 eV were about 1.2 eV off. The work and the dipole are unchecked. About a fifth of the library was added after this comparison: most of its magnets, ordered alloys and semimetals, every crystal of over 24 atoms, and those with Pr, Nd or a noble gas.", "properties": {"valence offset": {"bar": "missed, with a mean error in a change of 0.92 eV, against a bar of 0.35 and 1.76 for predicting no change", "least_change_taken_as_resolved": "0.95 eV"}, "conduction offset": {"bar": "missed, with a mean error in a change of 0.70 eV, against a bar of 0.35 and 1.42 for predicting no change", "least_change_taken_as_resolved": "0.95 eV"}}}, "known_limit": "Our DFT code often warns that a k-mesh, which is shifted off Γ, lacks the crystal's symmetry. For 107 bulk crystals with that warning, the HSE06 gaps were within 0.1 eV of VASP's. Its effect on the slabs is untested.", "warnings": ["Nothing tests how far the two crystals would react in time, or whether this interface could be grown. Other faces, endings or oxygen contents can give very different values."], "substrate": {"formula": "Sb2S3", "space_group": "Pnma", "lattice_lengths_A": [11.443, 3.839, 11.22], "face": "(100)", "cells_in_the_ending": 1, "outer_planes_before_relaxing": "S, SbS at 0.8 Å, SbS at 1.9 Å, SbS at 2.8 Å", "on_the_relaxed_bare_face": "each element's outermost atom lies at a depth of 0.0 Å for S and 0.7 Å for Sb", "hse06_gap_eV": 1.78, "r2scan_rvv10_gap_without_spin_orbit_coupling_eV": 1.47, "spin_orbit_coupling_included": true, "bare_ionisation_energy_eV": 5.79, "bare_electron_affinity_eV": 4.0}, "film": {"formula": "GaN", "space_group": "F-43m", "lattice_lengths_A": [4.497, 4.497, 4.497], "face": "(110)", "cells_in_the_ending": 1, "outer_planes_before_relaxing": "GaN, GaN at 1.6 Å", "on_the_relaxed_bare_face": "each element's outermost atom lies at a depth of 0.0 Å for N and 0.2 Å for Ga", "note": "The lattice lengths are the unstrained crystal's, and the bare levels the strained film's.", "hse06_gap_eV": 3.0, "r2scan_rvv10_gap_without_spin_orbit_coupling_eV": 2.14, "spin_orbit_coupling_included": true, "bare_ionisation_energy_eV": 6.67, "bare_electron_affinity_eV": 3.67}, "fit": "6 cells of GaN(110) on 2 of Sb₂S₃(100), with [1-1-1] along [010], in 86.1 Å² and 224 atoms; the film is strained by +1.9% and −1.4% in the plane and −0.1% along its normal", "values": {"valence_offset_eV": -0.61, "conduction_offset_eV": 0.61, "work_of_separation_J_per_m2": 0.53, "shortest_distance_across_A": 2.23, "interface_dipole_eV": 0.28, "alignment": "straddling (type I), with the lower conduction edge in Sb₂S₃ and the higher valence edge in Sb₂S₃"}, "standard_errors": {}, "definitions": {"valence_offset_eV": "The film's valence edge less the substrate's.", "conduction_offset_eV": "The film's conduction edge less the substrate's.", "work_of_separation_J_per_m2": "The energy to part the interface into two relaxed slabs, with the film still strained.", "shortest_distance_across_A": "The shortest distance between an atom of the substrate and one of the film.", "interface_dipole_eV": "How far joining raises the film's levels against the substrate's, from where a common vacuum level puts them."}, "search": ["the learned potential PET-MAD, with D3's dispersion, relaxed 32 placings, and has a work of separation of 0.55 J/m² for this one", "Sb₂S₃ ends, before relaxing and in one cell of its face, in S, SbS at 0.8 Å, SbS at 1.9 Å, SbS at 2.8 Å", "GaN ends, before relaxing and in one cell of its face, in GaN, GaN at 1.6 Å"], "other_endings": [], "bonding": "shortest distance across 2.23 Å (N–Sb, the film's atom first); contacts within 1.17 times their covalent radii and 0.7 Å of both atoms' shortest: N–Sb 1.2 per nm² at 2.23 Å, Ga–S 3.5 per nm² at 2.34–2.64 Å, Ga–Sb 1.2 per nm² at 3.05 Å", "structure": {"cell_A": [[7.678, 0.0, 0.0], [0.0, 11.22, 0.0], [0.0, 0.0, 56.0]], "symbols": "S Sb S S Sb Sb S S Sb S S Sb S S Sb Sb S S Sb S S Sb S S Sb Sb S S Sb S S Sb S S Sb Sb S S Sb S S Sb S S Sb Sb S S Sb S S Sb S S Sb Sb S S Sb S S Sb S S Sb Sb S S Sb S S Sb S S Sb Sb S S Sb S Ga N Ga N Ga N Ga N Ga N Ga N Ga N Ga N Ga N Ga N Ga N Ga N Ga N Ga N Ga N Ga N Ga N Ga N Ga N Ga N Ga N Ga N Ga N Ga N Ga N Ga N Ga N Ga N Ga N Ga N Ga N Ga N Ga N Ga N Ga N Ga N Ga N Ga N Ga N Ga N Ga N Ga N Ga N Ga N Ga N Ga N Ga N Ga N Ga N Ga N Ga N Ga N Ga N Ga N Ga N Ga N Ga N Ga N Ga N Ga N Ga N Ga N Ga N Ga N Ga N Ga N Ga N Ga N Ga N Ga N Ga N Ga N", "substrate_atoms": 80, "positions_from_the_learned_potential_A": [[0.95, 2.08, 7.43], [2.87, 0.43, 8.12], [2.87, 4.95, 8.17], [0.96, 9.77, 9.25], [0.95, 3.83, 9.36], [2.87, 7.6, 10.11], [2.87, 1.31, 10.39], [0.95, 6.25, 11.14], [0.95, 10.8, 11.48], [2.87, 9.02, 12.16], [0.96, 3.47, 13.16], [2.88, 5.22, 13.81], [2.88, 0.68, 14.08], [0.96, 6.98, 14.93], [0.96, 1.95, 15.18], [2.88, 9.27, 15.83], [2.88, 4.24, 16.08], [0.96, 10.54, 16.93], [0.96, 6.0, 17.2], [2.88, 7.75, 17.85], [0.96, 2.14, 18.88], [2.88, 0.39, 19.53], [2.88, 4.93, 19.81], [0.96, 9.85, 20.65], [0.96, 3.66, 20.9], [2.88, 7.56, 21.56], [2.88, 1.37, 21.8], [0.96, 6.29, 22.65], [0.96, 10.83, 22.92], [2.88, 9.08, 23.57], [0.95, 3.42, 24.51], [3.13, 5.43, 25.4], [2.97, 0.74, 25.57], [1.0, 6.86, 26.23], [1.02, 2.21, 26.64], [2.91, 9.72, 27.06], [2.94, 3.99, 27.46], [0.97, 10.65, 28.37], [0.96, 5.76, 28.45], [2.52, 7.93, 28.93], [4.79, 2.08, 7.43], [6.71, 0.43, 8.12], [6.71, 4.95, 8.17], [4.79, 9.77, 9.25], [4.79, 3.83, 9.36], [6.71, 7.6, 10.11], [6.71, 1.31, 10.39], [4.79, 6.25, 11.14], [4.79, 10.8, 11.48], [6.71, 9.02, 12.16], [4.8, 3.47, 13.16], [6.72, 5.22, 13.81], [6.72, 0.68, 14.08], [4.8, 6.98, 14.93], [4.8, 1.95, 15.18], [6.72, 9.27, 15.83], [6.72, 4.24, 16.08], [4.8, 10.54, 16.93], [4.8, 6.0, 17.2], [6.72, 7.75, 17.85], [4.8, 2.14, 18.88], [6.72, 0.39, 19.53], [6.72, 4.93, 19.81], [4.8, 9.85, 20.65], [4.8, 3.66, 20.9], [6.72, 7.56, 21.56], [6.72, 1.37, 21.8], [4.8, 6.29, 22.65], [4.8, 10.83, 22.92], [6.72, 9.08, 23.57], [4.89, 3.39, 24.59], [6.83, 5.14, 25.18], [6.68, 0.55, 25.61], [4.81, 6.85, 26.66], [4.82, 2.11, 26.68], [6.74, 9.75, 27.12], [6.78, 4.1, 27.45], [4.81, 10.57, 28.65], [4.63, 6.59, 29.37], [6.97, 7.47, 29.36], [0.09, 3.18, 48.34], [1.9, 3.38, 48.57], [5.1, 4.29, 47.02], [7.02, 4.32, 46.98], [7.66, 3.36, 45.37], [7.03, 1.5, 45.4], [5.09, 4.3, 43.81], [7.03, 4.31, 43.81], [7.65, 3.37, 42.22], [7.03, 1.51, 42.22], [7.65, 6.17, 40.63], [7.03, 4.31, 40.63], [7.65, 3.37, 39.04], [1.91, 3.38, 39.04], [5.09, 4.3, 37.45], [7.03, 4.31, 37.45], [7.65, 3.37, 35.87], [7.03, 1.51, 35.87], [5.11, 4.27, 34.3], [7.04, 4.3, 34.29], [7.66, 3.39, 32.64], [7.02, 1.54, 32.69], [5.2, 4.15, 31.26], [7.03, 4.37, 31.12], [0.09, 8.79, 48.34], [1.9, 8.99, 48.57], [5.1, 9.9, 47.02], [7.02, 9.93, 46.98], [7.66, 8.97, 45.37], [7.03, 7.11, 45.4], [5.09, 9.91, 43.81], [7.03, 9.92, 43.81], [7.65, 8.98, 42.22], [7.03, 7.12, 42.22], [7.65, 0.56, 40.63], [7.03, 9.92, 40.63], [7.65, 8.98, 39.04], [1.91, 8.99, 39.04], [5.09, 9.91, 37.45], [7.03, 9.92, 37.45], [7.64, 8.98, 35.87], [7.02, 7.12, 35.89], [5.09, 9.92, 34.26], [7.02, 9.94, 34.3], [7.63, 8.99, 32.69], [7.02, 7.15, 32.79], [5.17, 9.78, 31.1], [7.01, 9.96, 31.16], [2.65, 5.05, 48.34], [4.46, 5.25, 48.57], [7.66, 6.16, 47.02], [1.9, 6.19, 46.98], [2.54, 5.23, 45.37], [1.91, 3.37, 45.4], [7.65, 6.17, 43.81], [1.91, 6.18, 43.81], [2.53, 5.24, 42.22], [1.91, 3.38, 42.22], [2.53, 8.04, 40.63], [1.91, 6.18, 40.63], [2.53, 5.24, 39.04], [4.47, 5.25, 39.04], [7.65, 6.17, 37.45], [1.91, 6.18, 37.45], [2.54, 5.23, 35.88], [1.91, 3.37, 35.87], [7.66, 6.16, 34.34], [1.92, 6.18, 34.31], [2.54, 5.21, 32.7], [1.91, 3.37, 32.71], [7.68, 6.12, 31.32], [1.88, 6.17, 31.21], [2.65, 10.66, 48.34], [4.46, 10.86, 48.57], [7.66, 0.55, 47.02], [1.9, 0.58, 46.98], [2.54, 10.84, 45.37], [1.91, 8.98, 45.4], [7.65, 0.56, 43.81], [1.91, 0.57, 43.81], [2.53, 10.85, 42.22], [1.91, 8.99, 42.22], [2.53, 2.43, 40.63], [1.91, 0.57, 40.63], [2.53, 10.85, 39.04], [4.47, 10.86, 39.04], [7.65, 0.56, 37.45], [1.91, 0.57, 37.45], [2.53, 10.84, 35.87], [1.9, 8.99, 35.87], [7.65, 0.57, 34.3], [1.91, 0.56, 34.28], [2.54, 10.85, 32.66], [1.89, 9.01, 32.71], [0.1, 0.39, 31.34], [1.91, 0.61, 31.11], [5.21, 6.92, 48.34], [7.02, 7.12, 48.57], [2.54, 8.03, 47.02], [4.46, 8.06, 46.98], [5.1, 7.1, 45.37], [4.47, 5.24, 45.4], [2.53, 8.04, 43.81], [4.47, 8.05, 43.81], [5.09, 7.11, 42.22], [4.47, 5.25, 42.22], [5.09, 9.91, 40.63], [4.47, 8.05, 40.63], [5.09, 7.11, 39.04], [7.03, 7.12, 39.04], [2.53, 8.04, 37.45], [4.47, 8.05, 37.45], [5.09, 7.11, 35.88], [4.47, 5.24, 35.87], [2.52, 8.04, 34.31], [4.45, 8.06, 34.29], [5.11, 7.07, 32.75], [4.47, 5.24, 32.71], [2.53, 7.93, 31.27], [4.47, 7.96, 31.14], [5.21, 1.31, 48.34], [7.02, 1.51, 48.57], [2.54, 2.42, 47.02], [4.46, 2.45, 46.98], [5.1, 1.49, 45.37], [4.47, 10.85, 45.4], [2.53, 2.43, 43.81], [4.47, 2.44, 43.81], [5.09, 1.5, 42.22], [4.47, 10.86, 42.22], [5.09, 4.3, 40.63], [4.47, 2.44, 40.63], [5.09, 1.5, 39.04], [7.03, 1.51, 39.04], [2.53, 2.43, 37.45], [4.47, 2.44, 37.45], [5.09, 1.49, 35.86], [4.47, 10.85, 35.86], [2.54, 2.42, 34.31], [4.48, 2.41, 34.26], [5.11, 1.47, 32.62], [4.46, 10.83, 32.61], [2.66, 2.27, 31.34], [4.47, 2.47, 31.07]], "relaxed_positions_A": [[0.95, 2.08, 7.43], [2.87, 0.43, 8.12], [2.87, 4.95, 8.17], [0.96, 9.77, 9.25], [0.95, 3.83, 9.36], [2.87, 7.6, 10.11], [2.87, 1.31, 10.39], [0.95, 6.25, 11.14], [0.95, 10.8, 11.48], [2.87, 9.02, 12.16], [0.96, 3.47, 13.16], [2.88, 5.22, 13.81], [2.88, 0.68, 14.08], [0.96, 6.98, 14.93], [0.96, 1.95, 15.18], [2.88, 9.27, 15.83], [2.88, 4.24, 16.08], [0.96, 10.54, 16.93], [0.96, 6.0, 17.2], [2.88, 7.75, 17.85], [0.96, 2.14, 18.88], [2.88, 0.39, 19.53], [2.88, 4.93, 19.81], [0.96, 9.85, 20.65], [0.96, 3.66, 20.9], [2.88, 7.56, 21.56], [2.88, 1.37, 21.8], [0.96, 6.29, 22.65], [0.96, 10.83, 22.92], [2.88, 9.08, 23.57], [0.97, 3.43, 24.51], [3.12, 5.47, 25.42], [2.95, 0.74, 25.56], [1.01, 6.87, 26.23], [1.02, 2.19, 26.63], [2.93, 9.69, 27.1], [2.96, 3.98, 27.44], [0.97, 10.66, 28.37], [0.92, 5.75, 28.45], [2.5, 7.95, 28.95], [4.79, 2.08, 7.43], [6.71, 0.43, 8.12], [6.71, 4.95, 8.17], [4.79, 9.77, 9.25], [4.79, 3.83, 9.36], [6.71, 7.6, 10.11], [6.71, 1.31, 10.39], [4.79, 6.25, 11.14], [4.79, 10.8, 11.48], [6.71, 9.02, 12.16], [4.8, 3.47, 13.16], [6.72, 5.22, 13.81], [6.72, 0.68, 14.08], [4.8, 6.98, 14.93], [4.8, 1.95, 15.18], [6.72, 9.27, 15.83], [6.72, 4.24, 16.08], [4.8, 10.54, 16.93], [4.8, 6.0, 17.2], [6.72, 7.75, 17.85], [4.8, 2.14, 18.88], [6.72, 0.39, 19.53], [6.72, 4.93, 19.81], [4.8, 9.85, 20.65], [4.8, 3.66, 20.9], [6.72, 7.56, 21.56], [6.72, 1.37, 21.8], [4.8, 6.29, 22.65], [4.8, 10.83, 22.92], [6.72, 9.08, 23.57], [4.9, 3.38, 24.55], [6.84, 5.14, 25.15], [6.7, 0.55, 25.58], [4.8, 6.88, 26.69], [4.8, 2.12, 26.63], [6.75, 9.76, 27.1], [6.76, 4.14, 27.43], [4.82, 10.58, 28.64], [4.61, 6.59, 29.39], [6.95, 7.45, 29.37], [0.09, 3.18, 48.35], [1.9, 3.38, 48.58], [5.1, 4.29, 47.04], [7.02, 4.32, 46.99], [7.66, 3.36, 45.38], [7.03, 1.5, 45.41], [5.09, 4.3, 43.82], [7.03, 4.31, 43.82], [7.65, 3.37, 42.23], [7.03, 1.5, 42.23], [7.65, 6.17, 40.64], [7.03, 4.31, 40.64], [7.65, 3.37, 39.06], [1.91, 3.37, 39.06], [5.09, 4.3, 37.47], [7.03, 4.31, 37.47], [7.65, 3.37, 35.88], [7.03, 1.51, 35.89], [5.11, 4.27, 34.31], [7.04, 4.31, 34.3], [7.66, 3.39, 32.65], [7.02, 1.54, 32.7], [5.21, 4.16, 31.27], [7.04, 4.38, 31.12], [0.09, 8.79, 48.35], [1.9, 8.99, 48.58], [5.1, 9.9, 47.04], [7.02, 9.93, 46.99], [7.66, 8.97, 45.38], [7.03, 7.11, 45.41], [5.09, 9.91, 43.82], [7.03, 9.92, 43.82], [7.65, 8.98, 42.23], [7.03, 7.11, 42.23], [7.65, 0.56, 40.64], [7.03, 9.92, 40.64], [7.65, 8.98, 39.06], [1.91, 8.98, 39.06], [5.09, 9.91, 37.47], [7.03, 9.92, 37.47], [7.64, 8.98, 35.89], [7.02, 7.12, 35.9], [5.09, 9.92, 34.28], [7.02, 9.94, 34.32], [7.63, 8.99, 32.71], [7.02, 7.16, 32.81], [5.18, 9.77, 31.13], [7.02, 9.95, 31.17], [2.65, 5.05, 48.35], [4.46, 5.25, 48.58], [7.66, 6.16, 47.04], [1.9, 6.19, 46.99], [2.54, 5.23, 45.38], [1.91, 3.37, 45.41], [7.65, 6.17, 43.82], [1.91, 6.18, 43.82], [2.53, 5.24, 42.23], [1.91, 3.37, 42.23], [2.53, 8.04, 40.64], [1.91, 6.18, 40.64], [2.53, 5.24, 39.06], [4.47, 5.24, 39.06], [7.65, 6.17, 37.47], [1.91, 6.18, 37.47], [2.54, 5.23, 35.89], [1.91, 3.38, 35.89], [7.66, 6.16, 34.35], [1.92, 6.18, 34.33], [2.54, 5.22, 32.72], [1.91, 3.38, 32.72], [7.68, 6.13, 31.33], [1.88, 6.18, 31.23], [2.65, 10.66, 48.35], [4.46, 10.86, 48.58], [7.66, 0.55, 47.04], [1.9, 0.58, 46.99], [2.54, 10.84, 45.38], [1.91, 8.98, 45.41], [7.65, 0.56, 43.82], [1.91, 0.57, 43.82], [2.53, 10.85, 42.23], [1.91, 8.98, 42.23], [2.53, 2.43, 40.64], [1.91, 0.57, 40.64], [2.53, 10.85, 39.06], [4.47, 10.86, 39.06], [7.65, 0.56, 37.47], [1.91, 0.57, 37.47], [2.53, 10.85, 35.88], [1.9, 8.99, 35.89], [7.65, 0.57, 34.31], [1.91, 0.56, 34.29], [2.54, 10.85, 32.67], [1.9, 9.02, 32.72], [0.1, 0.4, 31.34], [1.91, 0.61, 31.12], [5.21, 6.92, 48.35], [7.02, 7.12, 48.58], [2.54, 8.03, 47.04], [4.46, 8.06, 46.99], [5.1, 7.1, 45.38], [4.47, 5.24, 45.41], [2.53, 8.04, 43.82], [4.47, 8.05, 43.82], [5.09, 7.11, 42.23], [4.47, 5.24, 42.23], [5.09, 9.91, 40.64], [4.47, 8.05, 40.64], [5.09, 7.11, 39.06], [7.03, 7.11, 39.06], [2.53, 8.04, 37.47], [4.47, 8.05, 37.47], [5.09, 7.11, 35.89], [4.48, 5.24, 35.88], [2.52, 8.04, 34.32], [4.45, 8.06, 34.3], [5.11, 7.07, 32.77], [4.47, 5.24, 32.73], [2.53, 7.94, 31.29], [4.47, 7.96, 31.14], [5.21, 1.31, 48.35], [7.02, 1.51, 48.58], [2.54, 2.42, 47.04], [4.46, 2.45, 46.99], [5.1, 1.49, 45.38], [4.47, 10.85, 45.41], [2.53, 2.43, 43.82], [4.47, 2.44, 43.82], [5.09, 1.5, 42.23], [4.47, 10.86, 42.23], [5.09, 4.3, 40.64], [4.47, 2.44, 40.64], [5.09, 1.5, 39.06], [7.03, 1.5, 39.06], [2.53, 2.43, 37.47], [4.47, 2.44, 37.47], [5.09, 1.49, 35.87], [4.47, 10.85, 35.87], [2.54, 2.42, 34.32], [4.48, 2.41, 34.28], [5.1, 1.48, 32.63], [4.47, 10.83, 32.62], [2.66, 2.27, 31.34], [4.47, 2.47, 31.08]], "largest_force_eV_per_A": 0.025}, "run_times": ["structure search with the learned potential PET-MAD and D3 (224 atoms): 644 s on 16 vCPUs (AMD EPYC).", "r²SCAN+rVV10 potentials and edges of a bulk crystal in our DFT code, 2 runs (2 to 20 atoms): 6 s each on 16 vCPUs (AMD EPYC).", "HSE06 band edges of a bulk crystal in our DFT code, 2 runs (2 to 20 atoms): 4 to 18 s each on 16 vCPUs (AMD EPYC).", "r²SCAN+rVV10 relaxation of a slab in our DFT code, 3 runs (80 to 224 atoms): 50 to 444 s each on 16 vCPUs (AMD EPYC).", "r²SCAN+rVV10 single point of a slab in our DFT code, 3 runs (80 to 224 atoms): 35 to 337 s each on 16 vCPUs (AMD EPYC)."]}